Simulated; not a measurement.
{"series": "Pairs of Mg on a site of Si with a defect on a site of Si in β-Si3N4, at the charge 0", "what_changes": "the partner", "about": "These values are gathered from the members' own records, and the series may have further members that aren't given here. A pair of members is compared in the methods that have both. The methods disagree on it if two put it in opposite orders, each by more than any stated margin, and it's otherwise too close to tell if one is within that margin. Signs are counted likewise. A percentage is null where the mean size is within the margin. Agreement between methods doesn't show that they're right.", "quantities": [{"quantity": "the relaxation volume, in Å³", "methods_and_checks": ["Plane-wave PAW DFT, from supercells' stresses, with each method on its own lattice. Against measurements, and as a share of their mean size, HSE06 missed the volumes of 12 dopants in Si, Ge, GaAs and diamond by 20% on average, the pressure shifts of 16 levels in Si, Ge, GaAs and InP by 19%, and the traceless dipoles of 6 defects in Si and diamond by 26%, with every clear sign right. Most of those levels' shifts are largely the band's own. No other host was checked, and so no oxide or nitride."], "members": [{"member": "Al on a site of Si", "HSE06": 11.0, "DD-r²SCAN": 10.9, "HSEsol": 10.4}, {"member": "B on a site of Si", "HSE06": 4.7, "DD-r²SCAN": 4.6, "r²SCAN": 4.8}, {"member": "C on a site of Si", "HSE06": 2.1, "DD-r²SCAN": 1.9, "r²SCAN": 2.2}, {"member": "Hf on a site of Si", "HSE06": 18.2, "DD-r²SCAN": 18.0, "r²SCAN": 18.4}, {"member": "P on a site of Si", "HSE06": 6.4, "DD-r²SCAN": 6.3, "r²SCAN": 6.4}, {"member": "Ti on a site of Si", "HSE06": 13.3, "DD-r²SCAN": 13.2, "r²SCAN": 13.7}], "agreement": {"margin": 0.7, "all methods": {"on_each_member's_sign": {"agree": 6, "disagree": 0}, "on_each_pair's_order": {"agree": 15, "disagree": 0}}, "DD-r²SCAN against HSE06": {"on_each_member's_sign": {"agree": 6, "disagree": 0}, "on_each_pair's_order": {"agree": 15, "disagree": 0}, "mean_difference": -0.133, "mean_absolute_difference_as_percent_of_the_mean_size": 1.4, "mean_absolute_difference_in_changes_between_members_as_percent_of_their_mean_size": 0.7}, "r²SCAN against HSE06": {"on_each_member's_sign": {"agree": 5, "disagree": 0}, "on_each_pair's_order": {"agree": 10, "disagree": 0}, "mean_difference": 0.16, "mean_absolute_difference_as_percent_of_the_mean_size": 1.8, "mean_absolute_difference_in_changes_between_members_as_percent_of_their_mean_size": 2.2}}}]}